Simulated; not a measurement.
{"reaction": "NbBr5 + SiCl2 → Nb(SiBrCl2)Br4", "what": "Insertion in the gas: SiCl2 inserts into the Nb–Br bond.", "about": "One reaction of two uncharged molecules in the gas. The first is a precursor for atomic layer or chemical vapour deposition, a fragment of one or the product of its earlier exchanges, and the other a co-reactant, etchant, by-product or radical that it may meet. Such reactions run where doses overlap, and are only analogues of those on a surface. The reaction was listed by rule, so the same pair may react faster in another way, and its molecules may never have been made. Each is taken as a monomer, though some, such as BH3 and many of Al's, dimerise. Formulas show which atoms are joined, and no multiple bonds.", "method": {"program": "PySCF 2.15.1, in Gaussian basis sets with density fitting. Elements beyond Kr have scalar-relativistic core potentials, and lighter ones no relativity.", "search": "The learned potential OrbMol-v2 searched each molecule's shapes, conformers and spins. It sought the path from random guesses with the bonds half made, and by drawing the free molecules together, and followed each saddle down on both sides. Isomers of one complex are taken to interconvert freely.", "structures": "The lowest few forms of each molecule and the lowest path's saddles were relaxed in ωB97X-D3(BJ), in def2-TZVP with def2-SVP on C and H. So were that path's intermediates, and the reactants' complex and the deepest one where the potential binds them by over 34 kJ/mol, in one whole spin. That functional also gave the harmonic vibrations (by finite differences), the dipoles, the Mayer bond orders and the Hirshfeld charges, whose free atoms are spherical, spin-restricted Hartree–Fock ones.", "energies": "Single points on those structures in def2-TZVPD, with no counterpoise correction. ωB97M-V is the main method, and each molecule has the spin that is lowest in it. Open shells are unrestricted, and so is a singlet saddle, pair's complex or molecule with a partly filled d shell, where ωB97X-D3(BJ) finds that lower. Those states were tested for stability only in that functional, from which the others start. The d⁰ molecules of Cr, Ru and Os were tested too, unless a doubt says otherwise, but are taken as open shells only where all four functionals prefer that by 8 kJ/mol or more, since exact exchange favours it. Other singlet molecules are restricted and untested. r²SCAN has no exact exchange, and usually puts barriers too low. Spin–orbit coupling is left out, but for the levels of free O, OH and halogen atoms, which are from separate first-order PBE0 runs in our DFT code.", "thermal_terms": "Ideal gases at 1 bar, of rigid rotors with unscaled harmonic vibrations, each in one conformer. The entropy of modes under about 100 cm⁻¹ is damped by Grimme's formula. All the methods share these terms.", "rates": "Transition-state theory from the free reactants over each saddle, with Eckart's tunnelling. That is in series with their meeting, as hard spheres 5 Å across, and with the products' parting, by detailed balance with such a meeting (or for a single product, with its falling apart at kT/h). They're forward rates, in the limit of high pressure, with any complex in a steady state. An error of 10 kJ/mol changes one eightfold at 300 °C. The shared entropies' error can be tenfold too, and isn't in the spread."}, "known_errors": ["Against measurements on small molecules, ωB97M-V missed three of our five marks. Its reaction enthalpies are off by 7 kJ/mol on average (8%) in 27 cases with no transition metal, which passed, and by 20 (24%) in 14 with one, which missed. Its 16 rates of abstraction are off threefold on average, which passed. Its 12 other rates are off twentyfold, and their changes between like cases by 106%, which missed. The worst are its only two of transition metals: Ti(NMe2)4 with NH3 is ten million times too slow, for no known reason, and Fe(CO)4 with H2, which changes spin, 20,000 times too fast. Its 20 activation energies are off by 7 kJ/mol (42%), which missed. In that order CCSD(T), which lacks that Ti case, is off by 6%, 16%, elevenfold, eightfold and 21%. Four more cases have no calculated rate. Nearly all the rates are of silanes and germanes, and none is of Mo, W, Ru, Rh or Ir, nor of an exchange between centres, a silylation, an addition to an oxo or a transfer of O.", "In 47 random cases with a rate, most of them small, a separate search from other random starts gave one over ten times higher in 1 (2%), by 300,000 times, and over ten times lower in 2.", "DFT refines only the potential's lowest saddle for a stage, unless that fails. "], "molecules": {"NbBr5": {"spin": "singlet", "reacting_bonds": ["Nb–Br 2.45 Å, order 1.16"], "charges_e": ["Nb +0.61"], "dipole_D": 0.01, "symmetry_number": 6}, "SiCl2": {"spin": "singlet", "dipole_D": 0.89, "symmetry_number": 2}, "Nb(SiBrCl2)Br4": {"spin": "singlet", "reacting_bonds": ["Nb–Si 2.56 Å, order 0.91", "Si–Br 2.25 Å, order 0.98"], "charges_e": ["Nb +0.50", "Si +0.17"], "dipole_D": 0.22, "symmetry_number": 1}}, "the_parted_bond_in_the_product": "Nb–Br 2.97 Å, order 0.39", "reaction_enthalpy_at_298_K_kJ_mol": {"ωB97M-V": -138.0, "PW6B95-D3(BJ)": -145.2, "PBE0-D3(BJ)": -152.6, "r²SCAN-D4": -138.2, "range": "14.6 kJ/mol, 10% of their mean size", "signs": "agree"}, "of_which_zero_point_kJ_mol": 6.5, "reaction_entropy_at_298_K_J_mol_K": -179.5, "ωB97M-V_reaction_free_energy_at_1_bar_kJ_mol": {"100 °C": -70.2, "200 °C": -51.1, "300 °C": -32.2, "400 °C": -13.3}, "paths": [{"whole_spin": "singlet", "tries": 64, "path": "The lowest found. A lower one may exist.", "stages": [{"no_barrier": "On the potential the free reactants can fall together into the product with no barrier. ωB97X-D3(BJ) single points at 26 places on that approach, from +6 to -186 kJ/mol over those molecules in their lowest spins, show none over 4 kJ/mol, though one between two of them wouldn't show, and that functional and basis tend to bind more than ωB97M-V does."}], "lowest_complexes_found": [{"what": "the reactants' complex", "enthalpy_over_the_free_reactants_at_298_K_kJ_mol": {"ωB97M-V": -63.4, "PW6B95-D3(BJ)": -74.2, "PBE0-D3(BJ)": -79.0, "r²SCAN-D4": -68.7, "range": "15.6 kJ/mol, 22% of their mean size", "signs": "agree"}, "entropy_at_298_K_J_mol_K": -164.9, "parting": ["Nb–Br 2.48 Å, order 1.13"], "forming": ["Nb–Si 2.66 Å, order 0.69", "Si–Br 3.29 Å, order 0.03"], "charge_on_the_first_reactants_atoms_e": -0.17}]}], "rates": {"no_saddle": "The methods enter only by the reaction's free energy, so their agreement says nothing of the rate's error.", "°C": [100, 200, 300, 400], "log10_rate_constant_cm3_per_molecule_and_s": {"hard spheres": [-9.6, -9.6, -9.5, -9.5]}, "ωB97M-V_log10_chance_per_collision": [0.0, 0.0, 0.0, 0.0], "ωB97M-V_limited_at_300_°C_by": "the reactants' meeting, so this is only a ceiling, and the need to line up can make the real rate far lower"}, "doubts": ["A single product has to lose its energy in collisions, so at a reactor's low pressure the rate can be far lower, or the product may fall apart in another way."], "notes_on_the_results": {"doubts": ["In the product an atom bridges the metal and a Si (Si–Br 2.25 Å, order 0.98), which its formula doesn't show."]}, "run_times": ["search over shapes, conformers and spins, with the learned potential OrbMol-v2, 3 runs (3 to 9 atoms): 10 to 30 s each on 4 vCPUs (AMD EPYC).", "ωB97X-D3(BJ) relaxations and vibrations, and single points in four functionals, in PySCF (6 atoms): 955 s on 8 vCPUs (AMD EPYC).", "ωB97X-D3(BJ) relaxations and vibrations, and single points in four functionals, in PySCF (3 atoms): 74 s on 4 vCPUs (AMD EPYC).", "ωB97X-D3(BJ) relaxations and vibrations, and single points in four functionals, in PySCF (9 atoms): 6,005 s on 16 vCPUs (AMD EPYC).", "search for a reaction's path, with the learned potential OrbMol-v2 (9 atoms): 169 s on 16 vCPUs (AMD EPYC).", "ωB97X-D3(BJ) single points along a path, in PySCF (9 atoms): 1,159 s on 16 vCPUs (Intel Xeon).", "ωB97X-D3(BJ) relaxation of a complex, its vibrations, and single points in four functionals, in PySCF (9 atoms): 2,831 s on 16 vCPUs (AMD EPYC)."]}